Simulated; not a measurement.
{"formula": "Tl2GeTe3O12", "space_group": "R-3m", "property": "effective masses", "method": {"name": "r²SCAN without spin–orbit coupling or phonons, as the bare bands' conductivity masses, averaged over each edge's carriers at 300 K", "program": "The DFT code and BoltzTraP2 26.3.1", "known_error": "We have no test on bands as narrow as its holes', whose masses depend strongly on the functional, and whose real carriers often hop as small polarons, while in our tests the electrons' masses of 12 semiconductors were 8% off HSE06's."}, "notes": ["A carrier's mass is the harmonic mean over directions.", "The distance to the next band is the least at one k-point, among the states within 0.1 eV of the edge.", "Coordinates of k are in the reciprocal axes of the conventional cell.", "The remaining notes are on the crystal's structure and ground state.", "The gap in r²SCAN is typically 20 to 30% too narrow, by our tests."], "caution": "Some of these results are doubtful; see the notes after them.", "values": {"electron_mass_mₑ": 0.42, "electron_masses_by_direction_mₑ": {"in the ab plane": 0.44, "along c": 0.38}, "electron_density_of_states_mass_mₑ": 0.42, "effective_density_of_conduction_states_at_300_K_per_cm3": 6.8e+18, "conduction_bottom_at": "Γ", "distance_to_the_next_conduction_band_eV": 3.55, "hole_mass_mₑ": 3.2, "hole_masses_by_direction_mₑ": {"in the ab plane": 4.3, "along c": 2.1}, "hole_density_of_states_mass_mₑ": 10, "effective_density_of_valence_states_at_300_K_per_cm3": 8.1e+20, "valence_top_at": "near k = (0.28, 0, 1.44)", "distance_to_the_next_valence_band_eV": 0.01}, "structure": {"cell": {"a": 7.155, "c": 16.916}, "sites": [["Tl", "6c", 0, 0, 0.3659], ["Ge", "3a", 0, 0, 0], ["Te", "9d", 0.5, 0, 0.5], ["O", "18h", 0.1285, 0.8715, 0.9406], ["O", "18h", 0.131, 0.869, 0.1947]], "relaxed_in": "r²SCAN", "starting_structure": "a guess, made by putting other elements into another crystal's structure, and relaxing or resizing it with learned potentials"}, "ground_state": {"method": "r²SCAN", "program": "dft", "energy_above_hull_meV_per_atom": 0, "magnetic_order": "none"}, "notes_on_the_results": {"notes": ["HSE06 puts the valence top near k = (0.2, 0.2, 1.5), so the holes' masses may differ from these."]}, "run_times": {"this_property": ["r²SCAN single point with band energies, 3 runs (18 atoms, 50 k-points): from 6 s (bands at 1 k-point) to 10 s (bands at 41 k-points) on 4 vCPUs (AMD EPYC), summing to 25 s.", "r²SCAN single point with band energies, 4 runs (18 atoms, 50 k-points): from 9 s (bands at 197 k-points) to 22 s (bands at 320 k-points) on 16 vCPUs (AMD EPYC), summing to 56 s.", "BoltzTraP2, band interpolation and Boltzmann transport (18 atoms, 6 bands, 491 irreducible k-points): 13 s on 4 vCPUs (Intel Xeon).", "Together these used 17 vCPU-minutes."]}}